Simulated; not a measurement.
{"property": "local vibrational modes of a defect", "host": "monoclinic ZrO₂", "formula": "ZrO2", "defect": "F on a site of O paired with Si on a site of Zr", "symbol": "F_O–Si_Zr", "charge": "-1", "space_group_of_the_host": "P2_1/c", "series": ["Local modes of Si on a site of Zr paired with another defect, in monoclinic ZrO₂", "Local modes of F_O–Si_Zr in monoclinic ZrO₂, by charge", "Local modes of F_O–Si_Zr(-1) across hosts"], "method": "Every value is calculated by DFT, and not measured, in the plane-wave PAW program VASP 6.6.1, and is in the meta-GGA r²SCAN unless it's under another method's name. The cell has 72 sites, on the lattice of r²SCAN in our DFT code, with one mean-value k-point, a cutoff of 500 eV and the PAW files F_GW_new, O_GW_new, Si and Zr_sv_GW. Its charge has a uniform background, and its forces no correction for that. Each run began with a rough one in PBEsol, from neutral atoms, whose mismatch in charge can set off a BRMIX warning there. The form and spin that it starts from were the lowest at this charge in HSE06, in a search of many sites, shapes and spins in our DFT code, on an earlier build, in which this charge is stable for some Fermi levels. That leaves out states whose carrier spreads into the host's bands. Such a search misses a lower form in about 4% of cases. r²SCAN relaxed that start, and moved each light atom (Si#2 and F#1) by ±0.02 Å along three axes. The other force constants began as the perfect supercell's in r²SCAN, with guessed springs for new bonds. Those that a local mode needs were then calculated, by further moves along it, until at least 95% of it lay along calculated moves. That analysis is by our own code. To compare methods, the screened hybrid HSE06 and the GGAs PBEsol and RPBE were each set to relax the defect in that cell, and to move one light atom there along its stiffest axis. All keep that one lattice. Each method's own would change its values. There is no dispersion term, spin–orbit coupling, temperature or zero-point expansion of the lattice.", "lab_check": "For modes of heavier atoms, r²SCAN passed a check against 45 measured lines in semiconductors, with none in an oxide. It found no mode for one. Its harmonic values of the rest were 2.0% off on average and 9% at worst, and its changes between defects in one host were 8% off, with the right sign in 269 of the 270 that were over 3%. HSE06 was about 2% off, and PBEsol and RPBE 3 to 4% too low. Over both H and heavier atoms, 45 isotope shifts were 4.6% off. Most of the measured lines were read in abstracts, reviews and tables, and no mode in a gap of the host's bands was among them.", "known_error": "In 95 defects in oxides, nitrides and other crystals with wide gaps, a cell of about twice this size changed local modes by 0.5% on average and 2.6% at most, but for one that relaxed otherwise. A 2×2×2 k-mesh changed those of about 120 defects by 0.2% on average and 3% at most. Harder PAW files at 950 eV changed 115 defects' modes by 0.5% on average and 7% at most. Moving every atom changed three defects' by at most 0.2%. A mode near a band's edge can count as local in one cell and not in another, and one can be missed if it's weakly localised, above all in a gap, or if it lies mostly on a displaced neighbour. Under 1,000 cm⁻¹ HSE06's values, which come from its forces, are now and then rough. ", "definitions": "A local mode here lies outside the perfect crystal's phonon bands (over 1% above their top, or in a gap and 2.5% clear of them), and has at least 30% of its kinetic energy on the light atoms and their neighbours. The defect's other atoms may have modes of their own, which are given apart, and only where they were calculated and lie over 2% above the bands. The point group is that of the atoms within about 3 Å of the defect, to 0.05 Å. Modes that it makes degenerate are given as one, at their mean, since the cell's shape and its k-points can split them, and can lower the point group too. Wavenumbers are harmonic unless they're called anharmonic, and are for each element's commonest isotope. Whether a mode shows in infrared absorption or Raman scattering isn't calculated. A light atom's force constants and own wavenumbers are with every other atom held, along its three principal axes, and aren't lines of a spectrum. Its quartiles are those of the wavenumbers among which its kinetic energy along that axis is shared once all atoms move. Inside the host's bands these are rough, since they rest mostly on the perfect crystal's force constants, and are no sharp lines. A small v is a vacancy.", "structure_in_r²SCAN": {"shape": "One F lies on a 4-fold site of O, with 3 Zr at 2.18 to 2.29 Å, 3 O at 2.43 to 2.60 Å and 1 Si at 2.72 Å. One Si lies 0.55 Å from a 7-fold site of Zr, with 3 O at 1.74 to 1.79 Å. Those two atoms are 2.72 Å apart.", "point_group": "C1", "atoms_Å": {"F#1": "0.000 0.000 0.000", "Si#2": "-1.218 1.768 -1.663", "O#3": "-1.914 3.143 -0.856", "O#4": "-2.619 0.715 -1.778", "O#5": "-1.522 2.336 -3.333", "Zr#6": "1.554 -0.996 -1.169", "Zr#7": "-1.169 -1.489 1.136", "Zr#8": "1.120 1.247 1.553", "O#9": "2.295 -0.265 0.752", "O#10": "-0.473 0.049 2.494", "O#11": "0.427 -2.564 0.117"}, "largest_force_left_eV/Å": 0.003}, "electrons_in_r²SCAN": {"net_spin_μB": 0, "least_gap_within_one_spin_at_the_k_point_eV": 1.01, "energies_of_other_net_spins_above_it_unrelaxed_eV": {"2 μB": 1.2}}, "top_of_the_host's_phonon_bands_in_r²SCAN": "806 cm⁻¹, from the force constants of a perfect cell of 144 sites. Those lack the long-range field of the longest longitudinal optical waves, which may lie higher, or in a gap. Without that field a gap among the optical bands can also close, and a mode in it then isn't listed.", "local_modes": "In r²SCAN none was found about Si#2 and F#1, whose motion is shared among the host's own modes, or only weakly localised.", "light_atoms_in_r²SCAN": [{"atom": "Si#2", "neighbours_Å": {"O#3": 1.74, "O#4": 1.756, "O#5": 1.79}, "principal_axes": [{"axis": "0.55 0.50 0.67", "force_constant_eV/Å²": 20.7, "own_wavenumber_cm⁻¹": 449, "quartiles_cm⁻¹": [370, 420, 500]}, {"axis": "0.66 -0.75 0.02", "force_constant_eV/Å²": 18.4, "own_wavenumber_cm⁻¹": 423, "quartiles_cm⁻¹": [300, 410, 460]}, {"axis": "-0.51 -0.43 0.75", "force_constant_eV/Å²": 14.7, "own_wavenumber_cm⁻¹": 378, "quartiles_cm⁻¹": [230, 350, 410]}]}, {"atom": "F#1", "neighbours_Å": {"Zr#6": 2.184, "Zr#7": 2.207, "Zr#8": 2.286, "O#9": 2.429, "O#10": 2.539, "O#11": 2.602, "Si#2": 2.716}, "principal_axes": [{"axis": "-0.81 -0.08 0.57", "force_constant_eV/Å²": 9.9, "own_wavenumber_cm⁻¹": 376, "quartiles_cm⁻¹": [320, 340, 390]}, {"axis": "0.43 -0.74 0.51", "force_constant_eV/Å²": 8.59, "own_wavenumber_cm⁻¹": 351, "quartiles_cm⁻¹": [290, 350, 390]}, {"axis": "0.38 0.66 0.64", "force_constant_eV/Å²": 6.74, "own_wavenumber_cm⁻¹": 311, "quartiles_cm⁻¹": [250, 290, 330]}]}], "own_wavenumber_of_Si#2_along_its_stiffest_axis": {"by_method_cm⁻¹": {"r²SCAN": 449, "HSE06": 446, "PBEsol": 420, "RPBE": 420, "r²SCAN on a shifted 2×2×2 k-mesh": 450}, "methods'_range_as_%_of_their_mean": 6.7}, "bonds_by_method_Å": {"mean from Si#2 to O#3, O#4 and O#5": {"r²SCAN": 1.762, "HSE06": 1.769, "PBEsol": 1.78, "RPBE": 1.783, "r²SCAN on a shifted 2×2×2 k-mesh": 1.761}, "mean from F#1 to Zr#6 and Zr#7": {"r²SCAN": 2.196, "HSE06": 2.191, "PBEsol": 2.205, "RPBE": 2.217, "r²SCAN on a shifted 2×2×2 k-mesh": 2.196}}, "host_crystal": {"primitive_cell_Å": ["5.1534 0.0000 -0.0098", "0.0000 5.2249 0.0000", "-0.8617 0.0000 5.2606"], "supercell_matrices": {"72 sites": [[-1, 1, 1], [-1, -1, 1], [1, 0, 2]]}}, "run_times": ["r²SCAN relaxation, force constants and local modes, in VASP, in the small cell (72 atoms): 1,693 s on 16 vCPUs (Intel Xeon).", "HSE06 relaxation and displacements, in VASP, in the small cell (72 atoms): 2,366 s on 32 vCPUs (Intel Xeon).", "PBEsol relaxation and displacements, in VASP, in the small cell (72 atoms): 623 s on 16 vCPUs (AMD EPYC).", "RPBE relaxation and displacements, in VASP, in the small cell (72 atoms): 473 s on 16 vCPUs (AMD EPYC).", "r²SCAN relaxation and displacements, in VASP, in the small cell, on a 2×2×2 k-mesh (72 atoms): 3,256 s on 16 vCPUs (Intel Xeon).", "r²SCAN single point at another spin, in VASP, in the small cell (72 atoms): 156 s on 16 vCPUs (AMD EPYC)."]}